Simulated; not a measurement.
{"material": "amorphous Si₄₃Al₂₃Sc₂₃Y₁₁ oxynitride with 26% N", "family": "silicate, aluminate and oxynitride glasses", "design": {"Al": 23, "Mg": 0, "Sr": 0, "La": 0, "Y": 11, "Sc": 23, "Ta": 0, "Ti": 0, "nitrogen": 26}, "nominal_atomic_percent": {"Si": 17.08, "Al": 9.13, "Sc": 9.13, "Y": 4.37, "O": 44.61, "N": 15.67}, "method": "One small cell of this glass, which a learned potential quenched from the melt. r²SCAN in the DFT code relaxed the atoms without spin, in a cell whose volume the potential had set, and HSE06 was run on the result. A gap lies between a cell's highest filled and lowest empty levels at Γ, so tail and defect states count. The formation energy is from the elements' crystals and O₂ and N₂ molecules, with no correction. The quench is many orders of magnitude faster than any real melt's, and the glass has no hydrogen or pores, so a deposited film may be denser or lighter. This composition may crystallise, unmix or lose nitrogen when it is really melted.", "check_against_measurements": "None of these values has been checked against measurements.", "atoms_in_the_cell": {"Al": 7, "N": 13, "O": 36, "Sc": 7, "Si": 15, "Y": 3}, "shows_crystalline_order": false, "formation_energy_ev_per_atom": -2.658, "r2scan_gap_ev": 3.116, "hse06_gap_ev": 4.249, "relaxation": {"converged": true, "steps": 8, "energy_change_ev": -0.167, "largest_force_left_ev_per_angstrom": 0.038}, "structure_from_the_learned_potential": {"cubic_cell_side_angstrom": 10.028, "positions_angstrom": {"Al": [[1.068, 2.695, 1.332], [0.003, 0.845, 3.43], [2.964, 4.874, 1.574], [0.513, 2.276, 7.675], [0.466, 4.844, 9.515], [5.598, 5.882, 2.745], [7.745, 7.927, 0.822]], "N": [[1.206, 8.58, 9.726], [4.191, 0.838, 6.129], [1.712, 5.798, 0.509], [8.925, 2.352, 6.552], [9.967, 8.757, 7.525], [7.419, 2.731, 8.927], [6.438, 6.277, 1.059], [3.778, 3.079, 7.955], [4.114, 1.462, 3.261], [2.128, 3.597, 2.655], [2.897, 9.235, 4.737], [1.033, 6.878, 4.581], [5.873, 9.497, 4.215]], "O": [[9.784, 3.595, 0.504], [6.336, 5.605, 8.444], [3.846, 5.748, 2.811], [7.118, 0.554, 7.19], [9.124, 5.706, 8.826], [2.831, 9.033, 7.516], [3.694, 5.459, 6.232], [2.216, 2.191, 0.091], [4.161, 3.829, 0.599], [0.316, 9.191, 3.813], [9.92, 1.104, 8.933], [1.126, 3.899, 8.157], [8.31, 5.566, 2.986], [8.356, 0.585, 4.1], [7.432, 3.35, 1.511], [8.521, 9.426, 0.036], [7.661, 8.538, 2.522], [5.762, 7.912, 6.548], [6.068, 4.21, 3.348], [0.515, 4.401, 5.502], [6.847, 0.914, 1.931], [1.972, 8.002, 2.248], [6.014, 6.716, 4.29], [1.426, 1.068, 6.699], [1.388, 1.604, 4.14], [8.588, 3.2, 3.978], [1.616, 6.644, 7.654], [4.789, 1.392, 9.982], [8.075, 8.078, 5.294], [3.362, 3.15, 5.156], [8.078, 4.924, 5.975], [6.39, 8.168, 9.468], [5.987, 2.919, 6.409], [4.137, 6.694, 9.124], [9.985, 1.385, 1.795], [9.545, 7.315, 1.372]], "Sc": [[2.312, 5.182, 4.677], [3.046, 5.214, 8.101], [7.643, 4.587, 9.745], [9.167, 7.279, 3.446], [8.387, 1.682, 0.434], [5.393, 2.335, 1.768], [8.83, 10.006, 6.159]], "Si": [[1.136, 7.375, 0.956], [9.85, 9.493, 9.136], [2.623, 0.086, 6.254], [6.41, 8.093, 5.076], [5.686, 6.644, 9.573], [2.739, 2.406, 3.73], [9.08, 3.7, 5.475], [3.707, 2.552, 9.566], [7.164, 9.961, 3.162], [1.526, 8.19, 8.097], [7.677, 4.101, 2.959], [7.332, 2.224, 7.345], [1.71, 8.283, 3.87], [4.33, 0.215, 4.403], [4.303, 2.542, 6.456]], "Y": [[5.328, 9.471, 8.033], [5.883, 5.436, 6.266], [9.659, 6.396, 6.669]]}}, "structure_relaxed_by_dft": {"cubic_cell_side_angstrom": 10.028, "positions_angstrom": {"Al": [[1.058, 2.715, 1.348], [0.04, 0.821, 3.425], [2.982, 4.872, 1.574], [0.533, 2.283, 7.682], [0.457, 4.85, 9.52], [5.598, 5.897, 2.747], [7.763, 7.919, 0.809]], "N": [[1.179, 8.562, 9.71], [4.205, 0.839, 6.14], [1.739, 5.785, 0.486], [8.919, 2.325, 6.55], [9.979, 8.801, 7.503], [7.396, 2.726, 8.931], [6.435, 6.277, 1.054], [3.768, 3.123, 7.956], [4.111, 1.451, 3.247], [2.136, 3.607, 2.663], [2.908, 9.245, 4.733], [1.06, 6.851, 4.545], [5.893, 9.507, 4.227]], "O": [[9.768, 3.602, 0.509], [6.325, 5.6, 8.448], [3.842, 5.76, 2.818], [7.101, 0.542, 7.2], [9.105, 5.711, 8.839], [2.836, 9.038, 7.518], [3.684, 5.463, 6.228], [2.186, 2.254, 0.074], [4.176, 3.792, 0.61], [0.336, 9.165, 3.811], [9.916, 1.128, 8.947], [1.098, 3.926, 8.145], [8.352, 5.55, 3.045], [8.383, 0.564, 4.103], [7.414, 3.373, 1.521], [8.529, 9.42, 0.03], [7.67, 8.546, 2.508], [5.748, 7.931, 6.568], [6.081, 4.254, 3.39], [0.507, 4.374, 5.481], [6.839, 0.916, 1.937], [2.012, 7.988, 2.249], [5.997, 6.736, 4.309], [1.47, 1.093, 6.72], [1.421, 1.582, 4.136], [8.562, 3.182, 3.979], [1.598, 6.65, 7.65], [4.721, 1.346, 9.922], [8.058, 8.082, 5.298], [3.382, 3.153, 5.15], [8.081, 4.896, 5.992], [6.393, 8.169, 9.452], [5.983, 2.913, 6.428], [4.137, 6.72, 9.125], [10.0, 1.389, 1.807], [9.571, 7.309, 1.37]], "Sc": [[2.306, 5.173, 4.648], [3.036, 5.231, 8.1], [7.62, 4.6, 9.75], [9.189, 7.265, 3.425], [8.416, 1.735, 0.438], [5.362, 2.281, 1.723], [8.787, 9.979, 6.141]], "Si": [[1.172, 7.365, 0.952], [9.85, 9.516, 9.128], [2.638, 0.091, 6.253], [6.392, 8.098, 5.097], [5.681, 6.651, 9.57], [2.749, 2.414, 3.723], [9.07, 3.673, 5.462], [3.677, 2.559, 9.55], [7.18, 9.958, 3.161], [1.518, 8.193, 8.083], [7.665, 4.106, 2.976], [7.326, 2.214, 7.352], [1.731, 8.269, 3.864], [4.346, 0.226, 4.409], [4.291, 2.551, 6.468]], "Y": [[5.274, 9.471, 8.096], [5.884, 5.399, 6.249], [9.648, 6.359, 6.685]]}}, "run_times": ["a learned potential's quench at 7 K/ps in LAMMPS, 4 melts to a run, 4 runs (398 to 403 atoms): 3,442 to 3,488 s each on 4 vCPUs (Intel Xeon).", "a learned potential's quench of 6 small cells in LAMMPS (78 atoms): 319 s on 4 vCPUs (AMD EPYC).", "r²SCAN relaxation, 6 runs (78 to 83 atoms): 35 to 73 s each on 16 vCPUs (AMD EPYC).", "r²SCAN single point, 6 runs (78 to 83 atoms): 5 to 12 s each on 16 vCPUs (AMD EPYC, Intel Xeon).", "HSE06 single point, 6 runs (78 to 83 atoms): 18 to 28 s each on 16 vCPUs (AMD EPYC, Intel Xeon)."]}